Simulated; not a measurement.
{"formula": "Ag2RuO4", "space_group": "C2/m", "property": "magnetic ground state among collinear orders", "method": {"name": "r²SCAN", "program": "dft", "known_error": "On oxides and halides that come out as metals without a U in our tests, it told rightly whether a magnet has a net moment or is an antiferromagnet in 25 of 44, and gave moments to 32 of 38 that have no magnetic order. Its competing phases and elements may have used any of our builds. Put on one zero, their energies agreed within 0.13 meV per atom in nine of ten, but about one magnetic run in fifty ended in another state."}, "notes": ["r²SCAN puts Cu's and Ag's filled d levels too high, so such a compound's gap is typically 0.8 to 1.5 eV too narrow, and can close."], "structure": {"cell": {"a": 12.192, "b": 3.055, "c": 5.128, "beta": 112.44}, "sites": [["Ag", "4i", 0.3072, 0, 0.3383], ["Ru", "2a", 0, 0, 0], ["O", "4i", 0.1439, 0, 0.9707], ["O", "4i", 0.4486, 0, 0.7349]], "relaxed_in": "r²SCAN", "starting_structure": "a guess, made by putting other elements into another crystal's structure, and relaxing or resizing it with learned potentials"}, "values": {"magnetic_order": "none", "kind_of_order_is_decided_in_this_method": true, "net_moment_μB_per_formula_unit": 0.0}, "ground_state": {"method": "r²SCAN", "program": "dft", "energy_above_hull_meV_per_atom": 20}, "notes_on_the_results": {"notes": ["No lower state came from starting with parallel or opposed spins. The first, coarse run had moments, which died in the relaxation."]}}